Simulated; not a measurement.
{"formula": "La2Ni4In5", "space_group": "Fmmm", "property": "Bader charges", "method": {"name": "r²SCAN, with Bader's analysis of the density", "program": "our DFT code", "known_error": "In our tests on over 100 crystals, our DFT code's and VASP's mean charges of an element differed by 0.01 e in the median, and by about 0.3 e at most, in perchlorates, where our DFT code's match a calculation with all the electrons."}, "notes": ["Sites are numbered by element in the order of the structure's list, and are given only where an element's atoms differ by 0.05 e or more.", "A Bader charge is not an oxidation state: in a salt it's usually smaller, and in an alloy it also counts how the atoms share the space.", "Our own script averages the atoms' charges, and gives any maximum of the density on a bond between two like atoms of a non-metal or metalloid to those atoms.", "Electrons between the atoms, as in an electride, count as an atom's unless the density has a maximum there."], "caution": "The crystal's structure or ground state is in some doubt; see the notes after the results.", "values": {"mean_charges_e": {"La": 1.48, "Ni": -0.65, "In": -0.07}, "charges_of_unlike_sites_e": {"In1": -0.02, "In2": -0.13, "In3": -0.04}, "mean_basin_volumes_Å3": {"La": 24.1, "Ni": 17.2, "In": 23.2}}, "structure": {"cell": {"a": 6.002, "b": 10.974, "c": 14.168}, "sites": [["La", "8i", 0, 0, 0.3462], ["Ni", "16m", 0, 0.1166, 0.1472], ["In", "4a", 0, 0, 0], ["In", "8e", 0.25, 0.25, 0], ["In", "8f", 0.25, 0.25, 0.25]], "relaxed_in": "r²SCAN", "starting_structure": "a guess, made by putting other elements into a known structure and scaling its cell"}, "ground_state": {"method": "r²SCAN", "program": "our DFT code", "energy_above_hull_meV_per_atom": 131, "magnetic_order": "none"}, "notes_on_the_results": {"notes": ["The remaining notes are on the crystal's structure and ground state.", "The crystal's relaxation moved far from the starting structure."]}, "run_times": {"this_property": ["Our DFT code, r²SCAN single point with Bader charges (11 atoms, 8×8×8 k-mesh): 21 s on 16 vCPUs (AMD EPYC)."]}}